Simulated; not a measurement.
{"formula": "Hf15Zr", "space_group": "P-6m2", "property": "orbital make-up of the electronic states", "method": {"name": "r²SCAN, with Löwdin's projections of the states", "program": "our DFT code", "known_error": "In our tests on 61 crystals, our DFT code and VASP agreed within 0.05 eV on a centre and 1 point on a share nine times in ten, but another choice of orbitals often changes a share by 10 to 60% of itself, and typically moves a centre by 0.1 eV, or by 0.3 for an early metal's d and 0.7 for a metal's p."}, "notes": ["Our DFT code projects the states on free atoms' orbitals, made orthogonal by Löwdin's method, and our own script averages over energy, so counts and shares are approximate.", "A shell's centre is the mean energy of the middle 80% of its filled states, over all its element's atoms, and its marks are the means around their 10% and 90% points. Its count includes its share of the bonds, so a formally empty shell has one too.", "Energies are from the Fermi level, and states are counted down to −17 eV. A shell may have gaps between its marks, so its centre is a mean and needn't be a level. Weight in a distant band can pull a mark far out, and the centre too.", "Densities of states are of both spins, and are converged to about 5%, except beside narrow peaks and in dips. Those at the Fermi level are averaged over about 0.1 eV, so beside a steep edge they take in its tail.", "The rest of the states lies in shells that aren't named, such as most elements' outer s, or in no orbital, as between the atoms. Most metals' empty p shells aren't projected on, so their neighbours' counts and shares take in part of that weight.", "These states are calculated without spin–orbit coupling, which would split Hf 5d."], "structure": {"cell": {"a": 6.402, "c": 10.113}, "sites": [["Hf", "1a", 0, 0, 0], ["Hf", "2h", "1/3", "2/3", 0.2503], ["Hf", "3j", 0.4997, 0.5003, 0], ["Hf", "3k", 0.5002, 0.4998, 0.5], ["Hf", "6n", 0.833, 0.167, 0.249], ["Zr", "1b", 0, 0, 0.5]], "relaxed_in": "r²SCAN", "starting_structure": "a guess, made by putting other elements into another crystal's structure, and relaxing or resizing it with learned potentials"}, "values": {"filled_shells": {"Hf 5d": {"electrons_per_atom": 3.0, "centre_eV": -1.78, "lower_mark_eV": -3.5, "upper_mark_eV": -0.5}, "Zr 4d": {"electrons_per_atom": 3.1, "centre_eV": -1.73, "lower_mark_eV": -3.5, "upper_mark_eV": -0.5}}, "states_at_the_fermi_level_per_eV_per_atom": 0.62, "mean_states_per_eV_per_atom_in_ranges_from_the_fermi_level": {"−1.5 to 0 eV": 1.04, "−0.3 to 0 eV": 0.6, "0 to 0.3 eV": 0.86, "0 to 1.5 eV": 1.39}, "shares_at_the_fermi_level_percent": {"Hf 5d": 82, "Zr 4d": 6, "the rest": 12}, "states_at_the_fermi_level_per_eV_per_atom_of_its_element": {"Hf 5d": 0.54, "Zr 4d": 0.6}}, "ground_state": {"method": "r²SCAN", "program": "our DFT code", "energy_above_hull_meV_per_atom": 4, "magnetic_order": "none"}, "notes_on_the_results": {"notes": ["Within 1.5 eV of the Fermi level the density of states, per eV and atom and averaged over about 0.1 eV, is highest (1.64) at +0.45 eV. Within 1.5 eV of the Fermi level it is lowest (0.58) at −0.45 eV."]}, "run_times": {"this_property": ["Our DFT code, r²SCAN single point with density of states (16 atoms, 196 k-points, 1,008-point k-mesh for the density of states): 2.6 min on 16 vCPUs (Intel Xeon)."]}}